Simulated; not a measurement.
{"formula": "Hf5Ru6Zn", "space_group": "Immm", "property": "Bader charges", "method": {"name": "r²SCAN, with Bader's analysis of the density", "program": "our DFT code", "known_error": "In our tests on over 100 crystals, our DFT code's and VASP's mean charges of an element differed by 0.01 e in the median, and by about 0.3 e at most, in perchlorates, where our DFT code's match a calculation with all the electrons."}, "notes": ["Sites are numbered by element in the order of the structure's list, and are given only where an element's atoms differ by 0.05 e or more.", "A Bader charge is not an oxidation state: in a salt it's usually smaller, and in an alloy it also counts how the atoms share the space.", "Our own script averages the atoms' charges, and gives any maximum of the density on a bond between two like atoms of a non-metal or metalloid to those atoms.", "Electrons between the atoms, as in an electride, count as an atom's unless the density has a maximum there.", "The values leave out spin–orbit coupling."], "values": {"mean_charges_e": {"Hf": 1.57, "Ru": -1.34, "Zn": 0.19}, "charges_of_unlike_sites_e": {"Ru1": -1.29, "Ru2": -1.37}, "mean_basin_volumes_Å3": {"Hf": 12.6, "Ru": 19.9, "Zn": 12.7}}, "structure": {"cell": {"a": 4.509, "b": 6.415, "c": 13.486}, "sites": [["Hf", "2a", 0, 0, 0], ["Hf", "4i", 0, 0, 0.343], ["Hf", "4j", 0.5, 0, 0.1691], ["Ru", "4h", 0, 0.2562, 0.5], ["Ru", "8l", 0, 0.2486, 0.1674], ["Zn", "2d", 0.5, 0, 0.5]], "relaxed_in": "r²SCAN", "starting_structure": "a guess, made by putting other elements into another crystal's structure, and relaxing or resizing it with learned potentials"}, "ground_state": {"method": "r²SCAN", "program": "our DFT code", "energy_above_hull_meV_per_atom": 5, "magnetic_order": "none"}, "run_times": {"this_property": ["Our DFT code, r²SCAN single point with Bader charges (12 atoms, 480 k-points): 21 s on 16 vCPUs (Intel Xeon)."]}}